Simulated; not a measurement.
{"material": "P6₃cm YInO₃(11-20) on P-3m1 HfS₂(0001)", "family": "junctions of semiconductors and insulators", "design": {"substrate": "HfS2", "film": "YInO3", "fit": 1}, "method": "One abrupt interface between two stoichiometric slabs in vacuum, at 0 K, with the film strained to the substrate. Indices are on the axes of each space group's standard setting. Each crystal was relaxed beforehand in r²SCAN+rVV10 in VASP. The learned potential PET-MAD ranked its faces and endings, and with D3 chose the arrangement, and but for magnetic metals and some other magnets set the film's thinning and inner displacements and each slab's far face, which DFT holds as they are. r²SCAN+rVV10 in our DFT code (PAW, 480 eV, dipole correction) relaxed up to 6 Å on each side of the interface, and the same atoms of each slab alone, for up to three pairs of endings. The values are those of the pair with the highest work of separation less the cost of its two cuts, which is the potential's less what the bare slabs gain in DFT. Band edges are those of the unstrained bulk crystals in HSE06, plus any spin–orbit shift from r²SCAN in VASP, lined up by the atoms' potentials in each slab's middle, and followed to the interface along any field there.", "check_against_measurements": {"summary": "The valence offsets were compared with published measurements on 103 pairs, whatever face was measured, and the conduction offsets on 40, many of them derived from measured gaps. They were 0.91 and 0.93 eV off (root mean square). Half of the valence offsets were within 0.38 eV, but 19 missed by over 1 eV, and the worst by 3.9 eV. Sorted afterwards, those with a face that is said to be made neutral by a partly filled plane, or with a warning of a field, did no better than predicting no change, and those with a gap of over 6 eV were about 1.2 eV off. The work and the dipole are unchecked. About a fifth of the library was added after this comparison: most of its magnets, ordered alloys and semimetals, every crystal of over 24 atoms, and those with Pr, Nd or a noble gas.", "properties": {"valence offset": {"bar": "missed, with a mean error in a change of 0.92 eV, against a bar of 0.35 and 1.76 for predicting no change", "least_change_taken_as_resolved": "0.95 eV"}, "conduction offset": {"bar": "missed, with a mean error in a change of 0.70 eV, against a bar of 0.35 and 1.42 for predicting no change", "least_change_taken_as_resolved": "0.95 eV"}}}, "warnings": ["Only those faces of YInO₃ that have small cells were tried, so it may have one of lower energy.", "Nothing tests how far the two crystals would react in time, or whether this interface could be grown. Other faces, endings or oxygen contents can give very different values."], "substrate": {"formula": "HfS2", "space_group": "P-3m1", "lattice_lengths_A": [3.63, 3.63, 5.885], "face": "(0001)", "cells_in_the_ending": 1, "outer_planes_before_relaxing": "S, Hf at 1.4 Å, S at 2.9 Å", "on_the_relaxed_bare_face": "each element's outermost atom lies at a depth of 0.0 Å for S and 1.4 Å for Hf", "hse06_gap_eV": 1.85, "r2scan_rvv10_gap_without_spin_orbit_coupling_eV": 1.33, "spin_orbit_coupling_included": true, "bare_ionisation_energy_eV": 6.81, "bare_electron_affinity_eV": 4.96}, "film": {"formula": "YInO3", "space_group": "P6_3cm", "lattice_lengths_A": [6.275, 6.275, 12.263], "face": "(11-20)", "cells_in_the_ending": 1, "outer_planes_before_relaxing": "In₃O₅, O at 0.4 Å, Y₆O₆ at 1.2 Å, In₃O₅ at 2.2 Å", "on_the_relaxed_bare_face": "each element's outermost atom lies at a depth of 0.0 Å for O, 0.2 Å for In and 1.2 Å for Y", "note": "The lattice lengths are the unstrained crystal's, and the bare levels the strained film's.", "hse06_gap_eV": 3.57, "r2scan_rvv10_gap_without_spin_orbit_coupling_eV": 2.59, "spin_orbit_coupling_included": true, "bare_ionisation_energy_eV": 6.8, "bare_electron_affinity_eV": 3.22}, "fit": "1 cell of YInO₃(11-20) on 12 of HfS₂(0001), with [1-100] along [1-210], in 136.9 Å² and 324 atoms; the film is strained by +2.5% and +0.2% in the plane and −1.2% along its normal", "values": {"valence_offset_eV": 0.4, "conduction_offset_eV": 2.13, "work_of_separation_J_per_m2": 0.36, "shortest_distance_across_A": 2.72, "interface_dipole_eV": 0.39, "alignment": "staggered (type II), with the lower conduction edge in HfS₂ and the higher valence edge in YInO₃"}, "standard_errors": {}, "definitions": {"valence_offset_eV": "The film's valence edge less the substrate's.", "conduction_offset_eV": "The film's conduction edge less the substrate's.", "work_of_separation_J_per_m2": "The energy to part the interface into two relaxed slabs, with the film still strained.", "shortest_distance_across_A": "The shortest distance between an atom of the substrate and one of the film.", "interface_dipole_eV": "How far joining raises the film's levels against the substrate's, from where a common vacuum level puts them."}, "search": ["the learned potential PET-MAD, with D3's dispersion, relaxed 32 placings, and has a work of separation of 0.49 J/m² for this one", "HfS₂ ends, before relaxing and in one cell of its face, in S, Hf at 1.4 Å, S at 2.9 Å", "YInO₃ ends, before relaxing and in one cell of its face, in In₃O₅, O at 0.4 Å, Y₆O₆ at 1.2 Å, In₃O₅ at 2.2 Å"], "other_endings": [], "bonding": "shortest distance across 2.72 Å (In–S, the film's atom first); contacts within 1.17 times their covalent radii and 0.7 Å of both atoms' shortest: In–S 2.2 per nm² at 2.72 Å", "structure": {"cell_A": [[-5.445, -9.431, 0.0], [10.889, -6.287, 0.0], [0.0, 0.0, 53.76]], "symbols": "S Hf S S Hf S S Hf S S Hf S S Hf S S Hf S S Hf S S Hf S S Hf S S Hf S S Hf S S Hf S S Hf S S Hf S S Hf S S Hf S S Hf S S Hf S S Hf S S Hf S S Hf S S Hf S S Hf S S Hf S S Hf S S Hf S S Hf S S Hf S S Hf S S Hf S S Hf S S Hf S S Hf S S Hf S S Hf S S Hf S S Hf S S Hf S S Hf S S Hf S S Hf S S Hf S S Hf S S Hf S S Hf S S Hf S S Hf S S Hf S O O O In In In O O O Y Y Y Y Y Y O O O O O O O O O In In In O O O O O O In In In O O O Y Y Y Y Y Y O O O O O O O O O In In In O O O O O O In In In O O O Y Y Y Y Y Y O O O O O O O O O In In In O O O O O O In In In O O O Y Y Y Y Y Y O O O O O O O O O In In In O O O O O O In In In O O O Y Y Y Y Y Y O O O O O O O O O In In In O O O O O O In In In O O O Y Y Y Y Y Y O O O O O O O O O In In In O O O", "substrate_atoms": 144, "positions_from_the_learned_potential_A": [[-0.0, -8.39, 6.6], [-1.82, -9.44, 8.03], [-1.82, -7.34, 9.47], [0.0, -8.38, 12.48], [-1.81, -9.43, 13.91], [-1.81, -7.33, 15.35], [0.0, -8.38, 18.36], [-1.81, -9.43, 19.8], [-1.81, -7.33, 21.23], [-0.05, -8.33, 24.26], [-1.83, -9.4, 25.74], [-1.83, -7.31, 27.2], [-1.82, -5.25, 6.6], [-3.64, -6.3, 8.03], [7.26, -10.49, 9.47], [-1.81, -5.24, 12.48], [-3.63, -6.29, 13.91], [7.26, -10.48, 15.35], [-1.81, -5.24, 18.36], [-3.63, -6.29, 19.8], [7.26, -10.48, 21.23], [-1.79, -5.23, 24.28], [-3.6, -6.28, 25.72], [7.23, -10.44, 27.09], [5.44, -11.53, 6.6], [3.62, -12.59, 8.03], [3.63, -10.49, 9.47], [5.44, -11.53, 12.48], [3.63, -12.57, 13.91], [3.63, -10.48, 15.35], [5.44, -11.53, 18.36], [3.63, -12.57, 19.8], [3.63, -10.48, 21.23], [5.51, -11.55, 24.17], [3.68, -12.58, 25.54], [3.66, -10.47, 26.98], [3.63, -8.39, 6.6], [1.81, -9.44, 8.03], [1.81, -7.34, 9.47], [3.63, -8.38, 12.48], [1.81, -9.43, 13.91], [1.81, -7.33, 15.35], [3.63, -8.38, 18.36], [1.81, -9.43, 19.8], [1.81, -7.33, 21.23], [3.62, -8.35, 24.22], [1.76, -9.38, 25.62], [1.83, -7.34, 27.13], [1.81, -5.25, 6.6], [-0.01, -6.3, 8.03], [-0.0, -4.2, 9.47], [1.81, -5.24, 12.48], [0.0, -6.29, 13.91], [0.0, -4.19, 15.35], [1.81, -5.24, 18.36], [0.0, -6.29, 19.8], [0.0, -4.19, 21.23], [1.78, -5.2, 24.29], [-0.01, -6.26, 25.76], [-0.02, -4.16, 27.2], [-0.0, -2.1, 6.6], [-1.82, -3.16, 8.03], [9.07, -7.34, 9.47], [0.0, -2.1, 12.48], [-1.81, -3.14, 13.91], [9.07, -7.33, 15.35], [0.0, -2.1, 18.36], [-1.81, -3.14, 19.8], [9.07, -7.33, 21.23], [0.02, -2.09, 24.28], [-1.78, -3.14, 25.71], [9.04, -7.3, 27.09], [7.26, -8.39, 6.6], [5.44, -9.44, 8.03], [5.44, -7.34, 9.47], [7.26, -8.38, 12.48], [5.44, -9.43, 13.91], [5.44, -7.33, 15.35], [7.26, -8.38, 18.36], [5.44, -9.43, 19.8], [5.44, -7.33, 21.23], [7.32, -8.4, 24.16], [5.5, -9.44, 25.53], [5.5, -7.35, 26.98], [5.44, -5.25, 6.6], [3.62, -6.3, 8.03], [3.63, -4.2, 9.47], [5.44, -5.24, 12.48], [3.63, -6.29, 13.91], [3.63, -4.19, 15.35], [5.44, -5.24, 18.36], [3.63, -6.29, 19.8], [3.63, -4.19, 21.23], [5.42, -5.22, 24.22], [3.59, -6.24, 25.66], [3.66, -4.17, 27.13], [3.63, -2.1, 6.6], [1.81, -3.16, 8.03], [1.81, -1.06, 9.47], [-1.81, -11.53, 12.48], [1.81, -3.14, 13.91], [1.81, -1.05, 15.35], [-1.81, -11.53, 18.36], [1.81, -3.14, 19.8], [1.81, -1.05, 21.23], [-1.87, -11.48, 24.27], [1.8, -3.12, 25.76], [-3.64, -10.45, 27.2], [-3.63, -8.39, 6.6], [-0.01, -0.01, 8.03], [5.44, -13.63, 9.47], [-3.63, -8.38, 12.48], [0.0, 0.0, 13.91], [5.44, -13.62, 15.35], [-3.63, -8.38, 18.36], [0.0, 0.0, 19.8], [5.44, -13.62, 21.23], [-3.62, -8.37, 24.28], [-5.41, -9.43, 25.72], [5.41, -13.58, 27.1], [9.07, -5.25, 6.6], [7.25, -6.3, 8.03], [7.26, -4.2, 9.47], [3.63, -14.67, 12.48], [7.26, -6.29, 13.91], [7.26, -4.19, 15.35], [3.63, -14.67, 18.36], [7.26, -6.29, 19.8], [7.26, -4.19, 21.23], [3.7, -14.68, 24.17], [7.31, -6.3, 25.53], [1.84, -13.62, 26.98], [1.81, -11.53, 6.6], [5.44, -3.16, 8.03], [-0.0, -10.49, 9.47], [1.81, -11.53, 12.48], [5.44, -3.14, 13.91], [0.0, -10.48, 15.35], [1.81, -11.53, 18.36], [5.44, -3.14, 19.8], [0.0, -10.48, 21.23], [1.8, -11.5, 24.21], [-0.05, -12.52, 25.62], [0.02, -10.47, 27.11], [-4.33, -7.94, 47.16], [0.82, -6.88, 47.01], [2.78, -3.51, 47.01], [-2.57, -8.96, 46.92], [-0.86, -5.75, 46.91], [0.96, -2.61, 46.91], [-2.56, -4.63, 46.97], [-0.86, -1.7, 46.97], [-0.82, -9.97, 46.86], [2.42, -5.56, 45.87], [8.07, -8.81, 45.95], [4.74, -2.75, 45.92], [6.73, -12.27, 45.92], [1.15, -8.97, 45.92], [4.95, -15.35, 45.93], [6.04, -7.65, 45.95], [0.36, -4.37, 45.88], [1.4, -13.35, 45.99], [-2.04, -7.18, 45.89], [3.22, -10.2, 45.99], [-3.85, -10.31, 45.89], [4.67, -13.14, 45.23], [4.41, -4.87, 45.08], [2.82, -7.62, 45.08], [6.44, -5.77, 45.13], [4.62, -8.93, 45.13], [2.76, -12.04, 45.14], [8.44, -6.66, 44.96], [6.39, -10.22, 44.96], [0.84, -10.93, 44.82], [9.08, -9.39, 44.08], [3.65, -2.29, 44.0], [0.2, -8.26, 44.0], [0.04, -4.18, 43.84], [-3.53, -10.51, 43.86], [-1.71, -7.36, 43.85], [-5.3, -9.27, 43.82], [-3.66, -6.44, 43.81], [1.87, -5.24, 43.71], [-0.13, -10.38, 42.9], [5.24, -13.47, 42.91], [2.11, -7.47, 42.9], [9.28, -7.4, 42.91], [3.92, -4.34, 42.9], [7.45, -10.57, 42.91], [3.13, -12.25, 42.96], [-2.27, -9.14, 42.91], [4.33, -8.76, 42.95], [0.65, -2.43, 42.91], [6.15, -5.61, 42.95], [-1.17, -5.58, 42.9], [7.35, -8.39, 42.06], [1.77, -9.55, 41.97], [0.1, -12.45, 41.97], [3.71, -10.49, 41.88], [1.89, -13.63, 41.89], [5.52, -7.34, 41.88], [5.62, -11.41, 41.8], [9.09, -5.38, 41.8], [3.66, -6.29, 41.72], [-4.51, -7.86, 41.01], [0.93, -6.95, 40.93], [2.9, -3.55, 40.93], [-2.65, -8.92, 40.85], [-0.83, -5.77, 40.85], [0.99, -2.63, 40.85], [-2.62, -4.59, 40.76], [-0.95, -1.7, 40.76], [-0.81, -9.96, 40.67], [2.57, -5.64, 39.82], [8.02, -8.79, 39.82], [-0.67, -12.16, 39.81], [6.59, -12.16, 39.82], [1.14, -9.02, 39.81], [4.77, -15.31, 39.82], [5.87, -7.54, 39.8], [0.43, -4.39, 39.83], [1.59, -13.46, 39.8], [-2.04, -7.17, 39.83], [3.4, -10.32, 39.8], [-3.86, -10.32, 39.83], [4.63, -13.11, 38.96], [4.5, -4.84, 38.87], [2.83, -7.73, 38.87], [6.43, -5.77, 38.78], [4.61, -8.91, 38.79], [2.8, -12.06, 38.78], [8.34, -6.69, 38.7], [6.37, -10.09, 38.7], [0.94, -11.0, 38.62], [-1.78, -3.14, 37.91], [3.65, -2.23, 37.83], [0.17, -8.26, 37.83], [0.07, -4.2, 37.75], [-3.55, -10.48, 37.75], [-1.74, -7.34, 37.75], [-5.34, -9.3, 37.66], [-3.67, -6.41, 37.66], [1.91, -5.25, 37.57], [-0.15, -10.36, 36.72], [5.29, -13.5, 36.72], [2.05, -7.45, 36.71], [9.31, -7.45, 36.72], [3.87, -4.31, 36.71], [7.49, -10.59, 36.72], [3.15, -12.25, 36.7], [-2.3, -9.11, 36.73], [4.31, -8.75, 36.7], [0.68, -2.46, 36.73], [6.13, -5.6, 36.7], [-1.13, -5.6, 36.73], [7.35, -8.39, 35.86], [1.77, -9.55, 35.77], [0.1, -12.45, 35.77], [3.71, -10.49, 35.68], [1.89, -13.63, 35.69], [5.52, -7.34, 35.68], [5.62, -11.41, 35.6], [9.09, -5.38, 35.6], [3.66, -6.29, 35.52], [-4.51, -7.86, 34.81], [0.93, -6.95, 34.73], [2.9, -3.55, 34.73], [-2.65, -8.92, 34.65], [-0.83, -5.77, 34.65], [0.99, -2.63, 34.65], [-2.61, -4.59, 34.61], [-0.93, -1.68, 34.61], [-0.82, -9.97, 34.51], [2.52, -5.61, 33.6], [8.05, -8.8, 33.62], [-0.71, -12.15, 33.61], [6.66, -12.2, 33.62], [1.11, -8.97, 33.61], [4.85, -15.33, 33.62], [5.9, -7.56, 33.63], [0.41, -4.39, 33.59], [1.57, -13.45, 33.63], [-2.02, -7.18, 33.6], [3.39, -10.29, 33.63], [-3.84, -10.33, 33.6], [4.6, -13.1, 32.81], [4.51, -4.86, 32.72], [2.87, -7.71, 32.72], [6.47, -5.79, 32.66], [4.65, -8.94, 32.66], [2.77, -12.04, 32.67], [8.38, -6.71, 32.56], [6.4, -10.14, 32.56], [0.91, -10.96, 32.48], [9.07, -9.39, 31.76], [3.63, -2.34, 31.62], [0.24, -8.21, 31.62], [0.05, -4.18, 31.37], [-3.55, -10.5, 31.39], [-1.73, -7.35, 31.39], [-5.31, -9.21, 31.47], [-3.72, -6.46, 31.47], [1.92, -5.26, 31.33], [-0.11, -10.38, 30.58], [5.17, -13.43, 30.65], [2.21, -7.5, 30.6], [9.33, -7.41, 30.6], [4.0, -4.4, 30.61], [7.49, -10.61, 30.6], [3.09, -12.23, 30.62], [-2.13, -9.22, 30.54], [4.33, -8.75, 30.63], [0.51, -2.34, 30.49], [6.14, -5.61, 30.63], [-1.32, -5.5, 30.5], [7.37, -8.41, 29.8], [1.84, -9.56, 29.7], [0.15, -12.48, 29.7], [3.69, -10.47, 29.63], [1.87, -13.62, 29.63], [5.61, -7.39, 29.64], [5.54, -11.37, 29.66], [9.02, -5.35, 29.65], [3.8, -6.35, 29.51]], "relaxed_positions_A": [[-0.0, -8.39, 6.6], [-1.82, -9.44, 8.03], [-1.82, -7.34, 9.47], [0.0, -8.38, 12.48], [-1.81, -9.43, 13.91], [-1.81, -7.33, 15.35], [0.0, -8.38, 18.36], [-1.81, -9.43, 19.8], [-1.81, -7.33, 21.23], [-0.05, -8.34, 24.25], [-1.82, -9.41, 25.74], [-1.83, -7.31, 27.18], [-1.82, -5.25, 6.6], [-3.64, -6.3, 8.03], [7.26, -10.49, 9.47], [-1.81, -5.24, 12.48], [-3.63, -6.29, 13.91], [7.26, -10.48, 15.35], [-1.81, -5.24, 18.36], [-3.63, -6.29, 19.8], [7.26, -10.48, 21.23], [-1.79, -5.24, 24.26], [-3.61, -6.28, 25.71], [7.21, -10.44, 27.08], [5.44, -11.53, 6.6], [3.62, -12.59, 8.03], [3.63, -10.49, 9.47], [5.44, -11.53, 12.48], [3.63, -12.57, 13.91], [3.63, -10.48, 15.35], [5.44, -11.53, 18.36], [3.63, -12.57, 19.8], [3.63, -10.48, 21.23], [5.5, -11.55, 24.14], [3.66, -12.58, 25.52], [3.66, -10.48, 26.96], [3.63, -8.39, 6.6], [1.81, -9.44, 8.03], [1.81, -7.34, 9.47], [3.63, -8.38, 12.48], [1.81, -9.43, 13.91], [1.81, -7.33, 15.35], [3.63, -8.38, 18.36], [1.81, -9.43, 19.8], [1.81, -7.33, 21.23], [3.61, -8.34, 24.2], [1.78, -9.39, 25.62], [1.83, -7.35, 27.12], [1.81, -5.25, 6.6], [-0.01, -6.3, 8.03], [-0.0, -4.2, 9.47], [1.81, -5.24, 12.48], [0.0, -6.29, 13.91], [0.0, -4.19, 15.35], [1.81, -5.24, 18.36], [0.0, -6.29, 19.8], [0.0, -4.19, 21.23], [1.79, -5.21, 24.27], [-0.01, -6.27, 25.74], [-0.01, -4.17, 27.18], [-0.0, -2.1, 6.6], [-1.82, -3.16, 8.03], [9.07, -7.34, 9.47], [0.0, -2.1, 12.48], [-1.81, -3.14, 13.91], [9.07, -7.33, 15.35], [0.0, -2.1, 18.36], [-1.81, -3.14, 19.8], [9.07, -7.33, 21.23], [0.02, -2.09, 24.26], [-1.79, -3.14, 25.71], [9.03, -7.29, 27.08], [7.26, -8.39, 6.6], [5.44, -9.44, 8.03], [5.44, -7.34, 9.47], [7.26, -8.38, 12.48], [5.44, -9.43, 13.91], [5.44, -7.33, 15.35], [7.26, -8.38, 18.36], [5.44, -9.43, 19.8], [5.44, -7.33, 21.23], [7.32, -8.4, 24.14], [5.49, -9.44, 25.51], [5.5, -7.35, 26.97], [5.44, -5.25, 6.6], [3.62, -6.3, 8.03], [3.63, -4.2, 9.47], [5.44, -5.24, 12.48], [3.63, -6.29, 13.91], [3.63, -4.19, 15.35], [5.44, -5.24, 18.36], [3.63, -6.29, 19.8], [3.63, -4.19, 21.23], [5.41, -5.22, 24.2], [3.6, -6.25, 25.68], [3.66, -4.17, 27.12], [3.63, -2.1, 6.6], [1.81, -3.16, 8.03], [1.81, -1.06, 9.47], [-1.81, -11.53, 12.48], [1.81, -3.14, 13.91], [1.81, -1.05, 15.35], [-1.81, -11.53, 18.36], [1.81, -3.14, 19.8], [1.81, -1.05, 21.23], [-1.86, -11.48, 24.25], [1.81, -3.12, 25.74], [-3.64, -10.45, 27.18], [-3.63, -8.39, 6.6], [-0.01, -0.01, 8.03], [5.44, -13.63, 9.47], [-3.63, -8.38, 12.48], [0.0, 0.0, 13.91], [5.44, -13.62, 15.35], [-3.63, -8.38, 18.36], [0.0, 0.0, 19.8], [5.44, -13.62, 21.23], [-3.61, -8.38, 24.27], [-5.42, -9.43, 25.71], [5.4, -13.58, 27.08], [9.07, -5.25, 6.6], [7.25, -6.3, 8.03], [7.26, -4.2, 9.47], [3.63, -14.67, 12.48], [7.26, -6.29, 13.91], [7.26, -4.19, 15.35], [3.63, -14.67, 18.36], [7.26, -6.29, 19.8], [7.26, -4.19, 21.23], [3.69, -14.69, 24.14], [7.3, -6.3, 25.51], [1.85, -13.63, 26.96], [1.81, -11.53, 6.6], [5.44, -3.16, 8.03], [-0.0, -10.49, 9.47], [1.81, -11.53, 12.48], [5.44, -3.14, 13.91], [0.0, -10.48, 15.35], [1.81, -11.53, 18.36], [5.44, -3.14, 19.8], [0.0, -10.48, 21.23], [1.79, -11.5, 24.18], [-0.04, -12.54, 25.62], [0.03, -10.48, 27.1], [-4.32, -7.95, 47.2], [0.83, -6.89, 47.05], [2.78, -3.51, 47.05], [-2.56, -8.96, 46.95], [-0.85, -5.76, 46.94], [0.96, -2.62, 46.95], [-2.55, -4.64, 47.01], [-0.86, -1.71, 47.01], [-0.82, -9.97, 46.9], [2.43, -5.56, 45.91], [8.07, -8.81, 45.99], [4.75, -2.75, 45.96], [6.74, -12.27, 45.96], [1.15, -8.97, 45.96], [4.95, -15.36, 45.96], [6.05, -7.65, 45.99], [0.37, -4.37, 45.92], [1.4, -13.36, 46.03], [-2.03, -7.18, 45.93], [3.22, -10.2, 46.03], [-3.84, -10.31, 45.93], [4.67, -13.14, 45.27], [4.42, -4.88, 45.12], [2.83, -7.63, 45.12], [6.44, -5.78, 45.16], [4.62, -8.93, 45.16], [2.77, -12.04, 45.17], [8.45, -6.66, 45.0], [6.4, -10.22, 45.0], [0.85, -10.94, 44.86], [9.08, -9.4, 44.12], [3.66, -2.29, 44.04], [0.21, -8.26, 44.04], [0.05, -4.18, 43.88], [-3.52, -10.51, 43.9], [-1.7, -7.36, 43.89], [-5.29, -9.28, 43.85], [-3.65, -6.44, 43.85], [1.88, -5.24, 43.75], [-0.12, -10.38, 42.94], [5.25, -13.47, 42.95], [2.12, -7.48, 42.94], [9.29, -7.4, 42.95], [3.93, -4.35, 42.94], [7.46, -10.57, 42.95], [3.13, -12.25, 43.0], [-2.26, -9.14, 42.95], [4.34, -8.76, 42.99], [0.66, -2.43, 42.94], [6.16, -5.62, 42.99], [-1.16, -5.58, 42.94], [7.36, -8.39, 42.1], [1.78, -9.56, 42.01], [0.11, -12.45, 42.01], [3.71, -10.49, 41.92], [1.9, -13.63, 41.92], [5.52, -7.35, 41.92], [5.62, -11.41, 41.84], [9.1, -5.38, 41.84], [3.67, -6.29, 41.76], [-4.5, -7.86, 41.05], [0.93, -6.95, 40.97], [2.9, -3.55, 40.97], [-2.64, -8.92, 40.89], [-0.83, -5.77, 40.89], [0.99, -2.63, 40.89], [-2.61, -4.59, 40.8], [-0.94, -1.7, 40.8], [-0.81, -9.97, 40.71], [2.58, -5.65, 39.85], [8.02, -8.79, 39.85], [-0.67, -12.17, 39.85], [6.59, -12.16, 39.86], [1.15, -9.02, 39.85], [4.78, -15.31, 39.86], [5.88, -7.54, 39.84], [0.43, -4.39, 39.87], [1.59, -13.47, 39.84], [-2.03, -7.18, 39.87], [3.41, -10.32, 39.84], [-3.85, -10.32, 39.87], [4.64, -13.11, 39.0], [4.5, -4.84, 38.91], [2.83, -7.73, 38.91], [6.44, -5.77, 38.82], [4.62, -8.92, 38.82], [2.8, -12.06, 38.82], [8.35, -6.69, 38.74], [6.38, -10.1, 38.74], [0.94, -11.0, 38.66], [-1.78, -3.14, 37.95], [3.66, -2.24, 37.87], [0.18, -8.26, 37.87], [0.08, -4.2, 37.79], [-3.55, -10.49, 37.79], [-1.73, -7.35, 37.79], [-5.33, -9.3, 37.7], [-3.66, -6.42, 37.7], [1.92, -5.25, 37.61], [-0.15, -10.36, 36.75], [5.3, -13.5, 36.75], [2.06, -7.45, 36.75], [9.32, -7.45, 36.76], [3.87, -4.31, 36.75], [7.5, -10.59, 36.76], [3.15, -12.25, 36.74], [-2.29, -9.11, 36.77], [4.32, -8.75, 36.74], [0.69, -2.46, 36.77], [6.13, -5.61, 36.74], [-1.13, -5.61, 36.77], [7.36, -8.39, 35.9], [1.78, -9.56, 35.81], [0.11, -12.45, 35.81], [3.71, -10.49, 35.72], [1.9, -13.63, 35.72], [5.52, -7.35, 35.72], [5.62, -11.41, 35.64], [9.1, -5.38, 35.64], [3.67, -6.29, 35.56], [-4.5, -7.86, 34.85], [0.93, -6.95, 34.77], [2.9, -3.55, 34.77], [-2.64, -8.92, 34.69], [-0.83, -5.77, 34.68], [0.99, -2.63, 34.69], [-2.6, -4.59, 34.63], [-0.92, -1.69, 34.63], [-0.81, -9.97, 34.53], [2.53, -5.61, 33.66], [8.05, -8.81, 33.68], [-0.71, -12.14, 33.67], [6.66, -12.2, 33.67], [1.11, -8.97, 33.67], [4.84, -15.33, 33.68], [5.91, -7.57, 33.66], [0.42, -4.39, 33.61], [1.56, -13.44, 33.66], [-2.01, -7.18, 33.62], [3.37, -10.29, 33.66], [-3.83, -10.33, 33.62], [4.6, -13.1, 32.86], [4.51, -4.87, 32.76], [2.87, -7.71, 32.76], [6.47, -5.79, 32.71], [4.65, -8.94, 32.71], [2.77, -12.04, 32.72], [8.38, -6.7, 32.59], [6.39, -10.15, 32.59], [0.91, -10.96, 32.51], [9.06, -9.38, 31.79], [3.65, -2.35, 31.64], [0.26, -8.22, 31.65], [0.05, -4.18, 31.43], [-3.55, -10.5, 31.44], [-1.73, -7.35, 31.44], [-5.32, -9.21, 31.51], [-3.73, -6.46, 31.51], [1.93, -5.27, 31.36], [-0.1, -10.38, 30.63], [5.17, -13.43, 30.71], [2.21, -7.49, 30.66], [9.33, -7.41, 30.66], [3.99, -4.4, 30.66], [7.48, -10.61, 30.66], [3.09, -12.23, 30.67], [-2.12, -9.22, 30.58], [4.33, -8.74, 30.67], [0.5, -2.34, 30.53], [6.14, -5.61, 30.67], [-1.32, -5.5, 30.54], [7.37, -8.41, 29.8], [1.84, -9.55, 29.69], [0.15, -12.48, 29.69], [3.69, -10.47, 29.68], [1.87, -13.62, 29.68], [5.61, -7.39, 29.69], [5.54, -11.37, 29.66], [9.02, -5.34, 29.66], [3.8, -6.35, 29.48]], "largest_force_eV_per_A": 0.025}, "run_times": ["structure search with the learned potential PET-MAD and D3 (324 atoms): 810 s on 16 vCPUs (AMD EPYC).", "r²SCAN+rVV10 potentials and edges of a bulk crystal in our DFT code, 2 runs (3 to 30 atoms): 5 to 14 s each on 16 vCPUs (AMD EPYC, Intel Xeon).", "HSE06 band edges of a bulk crystal in our DFT code (3 atoms): 8 s on 16 vCPUs (AMD EPYC).", "HSE06 band edges of a bulk crystal in our DFT code (30 atoms): 16 s on 60 vCPUs (AMD EPYC).", "r²SCAN+rVV10 relaxation of a slab in our DFT code, 3 runs (144 to 324 atoms): 86 to 2,131 s each on 16 vCPUs (AMD EPYC, Intel Xeon).", "r²SCAN+rVV10 single point of a slab in our DFT code, 3 runs (144 to 324 atoms): 83 to 1,071 s each on 16 vCPUs (AMD EPYC)."]}